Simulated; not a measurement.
{"material": "I4/m Zr₅Te₄(110) on P-3m1 MgCl₂(0001)", "family": "metals on semiconductors and insulators", "design": {"substrate": "MgCl2", "film": "Zr5Te4", "fit": 1}, "method": "One abrupt interface between two stoichiometric slabs in vacuum, at 0 K, with the film strained to the substrate. Indices are on the axes of each space group's standard setting. Each crystal was relaxed beforehand in r²SCAN+rVV10 in VASP. The learned potential PET-MAD ranked its faces and endings, and with D3 chose the arrangement, and but for magnetic metals and some other magnets set the film's thinning and inner displacements and each slab's far face, which DFT holds as they are. r²SCAN+rVV10 in our DFT code (PAW, 480 eV, dipole correction) relaxed up to 6 Å on each side of the interface, and the same atoms of each slab alone, for up to three pairs of endings. The values are those of the pair with the highest work of separation less the cost of its two cuts, which is the potential's less what the bare slabs gain in DFT. Band edges are those of the unstrained bulk crystals in HSE06, plus any spin–orbit shift from r²SCAN in VASP, lined up by the atoms' potentials in each slab's middle, and followed to the interface along any field there.", "check_against_measurements": {"summary": "The barriers were compared with published measurements on 249 pairs, whatever face was measured and with a pair's two barriers related by its measured gap, and were 0.45 eV off for electrons and 0.53 for holes (root mean square), with the largest misses on wide gaps. Their differences between two substrates under one metal beat predicting none, though for electrons only narrowly without the gaps of over 5 eV, but those between two metals on one substrate didn't: they were 0.44 eV off against 0.38, though 70% of those measured at 0.2 eV or more had the right sign. The works were compared with those of 62 pairs, mostly from liquid drops on ceramics or glass and then raised by 28% (the median by which the solid metals' calculated surface energies exceed their liquids' measured surface tensions), and were 0.76 J/m² too high on average, most of all on nitrides, SiC and diamond, and their differences were worse than predicting none (1.04 against 0.54 J/m²). The dipole is unchecked. Where two metals' barriers were calculated to differ by 0.65 eV or more, the measured difference was typically a third of that, so a ranking of metals is the calculation's, and may not hold in real contacts. The 25 electron barriers that were calculated at 0.6 eV or less, with 1.5 eV or more for holes, were 0.5 eV too low on average. About a fifth of the library was added after this comparison: most of its magnets, ordered alloys and semimetals, every crystal of over 24 atoms, and those with Pr, Nd or a noble gas. Eleven electron barriers with those metals, seven of them Cr's, were then 0.77 eV off, or 0.43 without Cr on BN, which was 2.2 eV too low. Three more were stopped unfinished.", "properties": {"electron barrier": {"bar": "missed, with an error in a change of substrate of 0.63 eV, against a bar of 0.40 and 1.31 for predicting no change", "least_change_taken_as_resolved": "0.65 eV"}, "hole barrier": {"bar": "missed, with an error in a change of substrate of 0.80 eV, against a bar of 0.40 and 1.71 for predicting no change", "least_change_taken_as_resolved": "0.8 eV"}}, "failed": {"a barrier's change between two metals on one substrate": "an error of 0.44 eV, against a bar of 0.40 and 0.38 for predicting no change", "work of separation": "an error in a change of 1.04 J/m², against a bar of 0.45 and 0.54 for predicting no change"}}, "known_limit": "Against measurements of liquid metals on crystals with a gap, this method's works of separation did worse than predicting no change. They are those of ideal, clean faces, and can be many times the measured ones, above all on diamond, SiC and nitrides.", "warnings": ["Nothing tests how far the two crystals would react in time, or whether this interface could be grown. Other faces, endings or oxygen contents can give very different values."], "substrate": {"formula": "MgCl2", "space_group": "P-3m1", "lattice_lengths_A": [3.615, 3.615, 5.845], "face": "(0001)", "cells_in_the_ending": 1, "outer_planes_before_relaxing": "Cl, Mg at 1.4 Å, Cl at 2.7 Å", "on_the_relaxed_bare_face": "each element's outermost atom lies at a depth of 0.0 Å for Cl and 1.4 Å for Mg", "hse06_gap_eV": 7.0, "r2scan_rvv10_gap_without_spin_orbit_coupling_eV": 6.38, "spin_orbit_coupling_included": false, "bare_ionisation_energy_eV": 8.92, "bare_electron_affinity_eV": 1.92}, "film": {"formula": "Zr5Te4", "space_group": "I4/m", "lattice_lengths_A": [10.804, 10.804, 3.87], "face": "(110)", "cells_in_the_ending": 1, "outer_planes_before_relaxing": "ZrTe, Te at 0.8 Å, Zr at 2.1 Å, Zr at 2.5 Å", "on_the_relaxed_bare_face": "each element's outermost atom lies at a depth of 0.0 Å for Te and 0.3 Å for Zr", "note": "The lattice lengths are the unstrained crystal's, and the bare levels the strained film's.", "bare_work_function_eV": 3.61}, "fit": "5 cells of Zr₅Te₄(110) on 13 of MgCl₂(0001), with [1-1-3] along [5-4-10], in 147.1 Å² and 246 atoms; the film is strained by +4.1% and −4.4% in the plane and +0.3% along its normal", "values": {"electron_barrier_eV": 1.26, "hole_barrier_eV": 5.74, "work_of_separation_J_per_m2": 0.22, "shortest_distance_across_A": 3.27, "interface_dipole_eV": 0.43}, "standard_errors": {}, "definitions": {"electron_barrier_eV": "The substrate's conduction edge less the Fermi level.", "hole_barrier_eV": "The Fermi level less the substrate's valence edge.", "work_of_separation_J_per_m2": "The energy to part the interface into two relaxed slabs, with the film still strained.", "shortest_distance_across_A": "The shortest distance between an atom of the substrate and one of the film.", "interface_dipole_eV": "How far joining raises the film's levels against the substrate's, from where a common vacuum level puts them."}, "search": ["the learned potential PET-MAD, with D3's dispersion, relaxed 32 placings, and has a work of separation of 0.44 J/m² for this one", "MgCl₂ ends, before relaxing and in one cell of its face, in Cl, Mg at 1.4 Å, Cl at 2.7 Å", "Zr₅Te₄ ends, before relaxing and in one cell of its face, in ZrTe, Te at 0.8 Å, Zr at 2.1 Å, Zr at 2.5 Å"], "other_endings": [], "bonding": "shortest distance across 3.27 Å (Zr–Cl, the film's atom first); contacts within 1.17 times their covalent radii and 0.7 Å of both atoms' shortest: none", "structure": {"cell_A": [[-1.807, 9.391, 0.0], [-14.459, -6.261, 0.0], [0.0, 0.0, 50.4]], "symbols": "Cl Mg Cl Cl Mg Cl Cl Mg Cl Cl Mg Cl Cl Mg Cl Cl Mg Cl Cl Mg Cl Cl Mg Cl Cl Mg Cl Cl Mg Cl Cl Mg Cl Cl Mg Cl Cl Mg Cl Cl Mg Cl Cl Mg Cl Cl Mg Cl Cl Mg Cl Cl Mg Cl Cl Mg Cl Cl Mg Cl Cl Mg Cl Cl Mg Cl Cl Mg Cl Cl Mg Cl Cl Mg Cl Cl Mg Cl Cl Mg Cl Cl Mg Cl Cl Mg Cl Cl Mg Cl Cl Mg Cl Cl Mg Cl Cl Mg Cl Cl Mg Cl Cl Mg Cl Cl Mg Cl Cl Mg Cl Cl Mg Cl Cl Mg Cl Cl Mg Cl Cl Mg Cl Cl Mg Cl Cl Mg Cl Cl Mg Cl Cl Mg Cl Cl Mg Cl Cl Mg Cl Cl Mg Cl Cl Mg Cl Cl Mg Cl Cl Mg Cl Cl Mg Cl Te Zr Te Zr Zr Zr Te Zr Te Te Zr Te Zr Zr Zr Te Zr Te Te Zr Te Zr Zr Zr Te Zr Te Te Zr Te Zr Zr Zr Te Zr Te Te Zr Te Zr Zr Zr Te Zr Te Te Zr Te Zr Zr Zr Te Zr Te Te Zr Te Zr Zr Zr Te Zr Te Te Zr Te Zr Zr Zr Te Zr Te Te Zr Te Zr Zr Zr Te Zr Te Te Zr Te Zr Zr Zr Te Zr Te", "substrate_atoms": 156, "positions_from_the_learned_potential_A": [[-10.85, -2.09, 7.19], [-12.66, -3.14, 8.57], [-12.66, -1.05, 9.93], [-10.84, -2.09, 13.02], [-12.65, -3.13, 14.39], [-12.65, -1.04, 15.76], [-10.84, -2.09, 18.87], [-12.65, -3.13, 20.24], [-12.65, -1.04, 21.6], [-10.77, -2.06, 24.68], [-12.67, -3.12, 25.85], [-12.74, -1.05, 27.29], [-12.66, 1.04, 7.19], [-14.47, -0.0, 8.57], [-14.46, 2.08, 9.93], [-12.65, 1.04, 13.02], [-14.46, 0.0, 14.39], [-14.46, 2.09, 15.76], [-12.65, 1.04, 18.87], [-14.46, 0.0, 20.24], [-14.46, 2.09, 21.6], [-12.58, 1.04, 24.54], [-14.45, -0.01, 25.75], [-14.48, 2.04, 27.16], [-7.23, -2.09, 7.19], [-9.04, -3.14, 8.57], [-9.04, -1.05, 9.93], [-7.23, -2.09, 13.02], [-9.04, -3.13, 14.39], [-9.04, -1.04, 15.76], [-7.23, -2.09, 18.87], [-9.04, -3.13, 20.24], [-9.04, -1.04, 21.6], [-7.23, -2.06, 24.92], [-9.09, -3.15, 26.12], [-9.22, -1.07, 27.65], [-9.04, 1.04, 7.19], [-10.85, -0.0, 8.57], [-10.85, 2.08, 9.93], [-9.04, 1.04, 13.02], [-10.84, 0.0, 14.39], [-10.84, 2.09, 15.76], [-9.04, 1.04, 18.87], [-10.84, 0.0, 20.24], [-10.84, 2.09, 21.6], [-8.97, 1.05, 24.91], [-10.91, 0.02, 26.04], [-10.97, 2.1, 27.45], [-10.85, 4.17, 7.19], [-12.66, 3.13, 8.57], [-10.85, -4.18, 9.93], [-10.84, 4.17, 13.02], [-12.65, 3.13, 14.39], [-10.84, -4.17, 15.76], [-10.84, 4.17, 18.87], [-12.65, 3.13, 20.24], [-10.84, -4.17, 21.6], [-10.78, 4.2, 24.72], [-12.67, 3.12, 25.86], [-10.99, -4.22, 27.34], [-5.43, 1.04, 7.19], [-7.24, -0.0, 8.57], [-7.23, 2.08, 9.93], [-5.42, 1.04, 13.02], [-7.23, 0.0, 14.39], [-7.23, 2.09, 15.76], [-5.42, 1.04, 18.87], [-7.23, 0.0, 20.24], [-7.23, 2.09, 21.6], [-5.5, 1.05, 24.9], [-7.24, -0.02, 26.3], [-7.28, 2.08, 27.78], [-7.23, 4.17, 7.19], [-9.04, 3.13, 8.57], [-9.04, 5.21, 9.93], [-7.23, 4.17, 13.02], [-9.04, 3.13, 14.39], [-9.04, 5.22, 15.76], [-7.23, 4.17, 18.87], [-9.04, 3.13, 20.24], [-9.04, 5.22, 21.6], [-7.21, 4.16, 24.99], [-9.11, 3.15, 26.21], [-9.1, 5.24, 27.6], [-1.81, 1.04, 7.19], [-3.62, -0.0, 8.57], [-3.62, 2.08, 9.93], [-1.81, 1.04, 13.02], [-3.61, 0.0, 14.39], [-3.61, 2.09, 15.76], [-1.81, 1.04, 18.87], [-3.61, 0.0, 20.24], [-3.61, 2.09, 21.6], [-1.86, 0.97, 24.61], [-3.59, -0.01, 26.09], [-3.46, 2.08, 27.39], [-3.62, 4.17, 7.19], [-5.43, 3.13, 8.57], [-5.43, 5.21, 9.93], [-3.61, 4.17, 13.02], [-5.42, 3.13, 14.39], [-5.42, 5.22, 15.76], [-3.61, 4.17, 18.87], [-5.42, 3.13, 20.24], [-5.42, 5.22, 21.6], [-3.73, 4.16, 24.71], [-5.37, 3.11, 26.23], [-5.31, 5.2, 27.73], [-5.43, 7.3, 7.19], [-7.24, 6.26, 8.57], [-5.43, -1.05, 9.93], [-5.42, 7.3, 13.02], [-7.23, 6.26, 14.39], [-5.42, -1.04, 15.76], [-5.42, 7.3, 18.87], [-7.23, 6.26, 20.24], [-5.42, -1.04, 21.6], [-5.47, 7.24, 24.85], [-7.26, 6.27, 26.28], [-5.33, -1.03, 27.58], [-12.66, -5.22, 7.19], [-1.81, 9.39, 8.57], [-14.46, -4.18, 9.93], [-12.65, -5.22, 13.02], [0.0, 0.0, 14.39], [-14.46, -4.17, 15.76], [-12.65, -5.22, 18.87], [0.0, 0.0, 20.24], [-14.46, -4.17, 21.6], [-12.64, -5.2, 24.51], [-16.24, 3.13, 25.85], [-14.43, -4.18, 27.28], [-14.46, -2.09, 7.19], [-1.81, 3.13, 8.57], [-1.81, 5.21, 9.93], [-14.46, -2.09, 13.02], [-1.81, 3.13, 14.39], [-1.81, 5.22, 15.76], [-14.46, -2.09, 18.87], [-1.81, 3.13, 20.24], [-1.81, 5.22, 21.6], [-14.46, -2.13, 24.48], [-1.79, 3.11, 25.84], [-1.71, 5.18, 27.19], [-1.81, 7.3, 7.19], [-3.62, 6.26, 8.57], [-3.62, 8.34, 9.93], [-1.81, 7.3, 13.02], [-3.61, 6.26, 14.39], [-3.61, 8.35, 15.76], [-1.81, 7.3, 18.87], [-3.61, 6.26, 20.24], [-3.61, 8.35, 21.6], [-1.88, 7.3, 24.54], [-3.55, 6.26, 26.02], [-3.47, 8.33, 27.5], [-8.42, 2.78, 43.21], [-10.62, -3.23, 42.89], [-7.76, -2.97, 42.46], [-7.64, 4.74, 41.08], [-4.6, 4.85, 40.63], [-10.97, 4.96, 40.26], [-9.02, 3.28, 38.89], [-6.2, 3.56, 38.18], [-8.36, -2.5, 38.14], [-7.16, 4.37, 35.54], [-9.31, -1.67, 35.49], [-10.82, 4.85, 34.79], [-8.88, 3.17, 33.4], [-5.85, 3.29, 33.05], [-7.85, -2.87, 32.62], [-7.73, 4.82, 31.2], [-7.4, 1.97, 30.7], [-9.58, -4.04, 30.54], [-5.89, 5.91, 43.21], [-8.08, -0.1, 42.89], [-5.23, 0.16, 42.46], [-5.11, 7.87, 41.08], [-2.07, 7.98, 40.63], [-6.63, -1.3, 40.26], [-6.49, 6.41, 38.89], [-3.67, 6.69, 38.18], [-5.83, 0.63, 38.14], [-4.63, 7.5, 35.54], [-6.78, 1.46, 35.49], [-6.48, -1.4, 34.8], [-6.35, 6.3, 33.4], [-3.32, 6.44, 33.04], [-5.34, 0.27, 32.63], [-3.41, -1.44, 31.2], [-4.9, 5.1, 30.68], [-7.06, -0.91, 30.57], [-10.95, -0.35, 43.21], [-14.95, 3.03, 42.89], [-12.1, 3.29, 42.46], [-10.17, 1.61, 41.08], [-7.13, 1.72, 40.63], [-13.5, 1.83, 40.26], [-11.55, 0.15, 38.89], [-8.73, 0.43, 38.18], [-12.69, 3.76, 38.14], [-9.69, 1.24, 35.54], [-11.84, -4.8, 35.49], [-13.35, 1.73, 34.78], [-11.4, 0.05, 33.4], [-8.38, 0.16, 33.05], [-12.2, 3.38, 32.6], [-10.25, 1.69, 31.19], [-9.91, -1.17, 30.7], [-13.96, 2.23, 30.51], [-13.48, -3.48, 43.21], [-3.02, 6.16, 42.89], [-14.63, 0.16, 42.46], [-12.7, -1.52, 41.08], [-9.66, -1.41, 40.63], [-1.57, 4.96, 40.26], [-14.08, -2.98, 38.89], [-11.26, -2.7, 38.18], [-15.22, 0.63, 38.14], [-12.22, -1.89, 35.54], [-1.72, 7.72, 35.49], [-1.42, 4.87, 34.77], [-13.93, -3.08, 33.4], [-10.9, -2.97, 33.04], [-14.74, 0.27, 32.58], [-12.77, -1.42, 31.19], [-12.46, -4.29, 30.75], [-2.04, 5.36, 30.52], [-1.55, -0.35, 43.21], [-5.55, 3.03, 42.89], [-2.7, 3.29, 42.46], [-0.77, 1.61, 41.08], [-12.19, -4.55, 40.63], [-4.1, 1.83, 40.26], [-2.15, 0.15, 38.89], [-13.8, -5.83, 38.18], [-3.29, 3.76, 38.14], [-0.29, 1.24, 35.54], [-4.25, 4.59, 35.49], [-3.94, 1.74, 34.79], [-2.01, 0.04, 33.4], [-15.24, 3.3, 33.04], [-2.81, 3.4, 32.6], [-0.86, 1.71, 31.2], [-2.38, 8.24, 30.73], [-4.55, 2.22, 30.56]], "relaxed_positions_A": [[-10.85, -2.09, 7.19], [-12.66, -3.14, 8.57], [-12.66, -1.05, 9.93], [-10.84, -2.09, 13.02], [-12.65, -3.13, 14.39], [-12.65, -1.04, 15.76], [-10.84, -2.09, 18.87], [-12.65, -3.13, 20.24], [-12.65, -1.04, 21.6], [-10.79, -2.08, 24.62], [-12.66, -3.13, 25.87], [-12.71, -1.06, 27.27], [-12.66, 1.04, 7.19], [-14.47, -0.0, 8.57], [-14.46, 2.08, 9.93], [-12.65, 1.04, 13.02], [-14.46, 0.0, 14.39], [-14.46, 2.09, 15.76], [-12.65, 1.04, 18.87], [-14.46, 0.0, 20.24], [-14.46, 2.09, 21.6], [-12.59, 1.03, 24.53], [-14.45, -0.01, 25.81], [-14.48, 2.05, 27.17], [-7.23, -2.09, 7.19], [-9.04, -3.14, 8.57], [-9.04, -1.05, 9.93], [-7.23, -2.09, 13.02], [-9.04, -3.13, 14.39], [-9.04, -1.04, 15.76], [-7.23, -2.09, 18.87], [-9.04, -3.13, 20.24], [-9.04, -1.04, 21.6], [-7.22, -2.08, 24.8], [-9.06, -3.15, 26.08], [-9.14, -1.07, 27.49], [-9.04, 1.04, 7.19], [-10.85, -0.0, 8.57], [-10.85, 2.08, 9.93], [-9.04, 1.04, 13.02], [-10.84, 0.0, 14.39], [-10.84, 2.09, 15.76], [-9.04, 1.04, 18.87], [-10.84, 0.0, 20.24], [-10.84, 2.09, 21.6], [-8.98, 1.05, 24.79], [-10.87, 0.0, 26.02], [-10.94, 2.08, 27.4], [-10.85, 4.17, 7.19], [-12.66, 3.13, 8.57], [-10.85, -4.18, 9.93], [-10.84, 4.17, 13.02], [-12.65, 3.13, 14.39], [-10.84, -4.17, 15.76], [-10.84, 4.17, 18.87], [-12.65, 3.13, 20.24], [-10.84, -4.17, 21.6], [-10.78, 4.18, 24.68], [-12.66, 3.12, 25.9], [-10.94, -4.21, 27.29], [-5.43, 1.04, 7.19], [-7.24, -0.0, 8.57], [-7.23, 2.08, 9.93], [-5.42, 1.04, 13.02], [-7.23, 0.0, 14.39], [-7.23, 2.09, 15.76], [-5.42, 1.04, 18.87], [-7.23, 0.0, 20.24], [-7.23, 2.09, 21.6], [-5.48, 1.04, 24.78], [-7.23, -0.02, 26.21], [-7.25, 2.08, 27.61], [-7.23, 4.17, 7.19], [-9.04, 3.13, 8.57], [-9.04, 5.21, 9.93], [-7.23, 4.17, 13.02], [-9.04, 3.13, 14.39], [-9.04, 5.22, 15.76], [-7.23, 4.17, 18.87], [-9.04, 3.13, 20.24], [-9.04, 5.22, 21.6], [-7.23, 4.16, 24.84], [-9.07, 3.13, 26.17], [-9.08, 5.23, 27.52], [-1.81, 1.04, 7.19], [-3.62, -0.0, 8.57], [-3.62, 2.08, 9.93], [-1.81, 1.04, 13.02], [-3.61, 0.0, 14.39], [-3.61, 2.09, 15.76], [-1.81, 1.04, 18.87], [-3.61, 0.0, 20.24], [-3.61, 2.09, 21.6], [-1.85, 1.0, 24.56], [-3.6, -0.01, 26.04], [-3.5, 2.09, 27.34], [-3.62, 4.17, 7.19], [-5.43, 3.13, 8.57], [-5.43, 5.21, 9.93], [-3.61, 4.17, 13.02], [-5.42, 3.13, 14.39], [-5.42, 5.22, 15.76], [-3.61, 4.17, 18.87], [-5.42, 3.13, 20.24], [-5.42, 5.22, 21.6], [-3.7, 4.16, 24.64], [-5.4, 3.12, 26.16], [-5.35, 5.22, 27.55], [-5.43, 7.3, 7.19], [-7.24, 6.26, 8.57], [-5.43, -1.05, 9.93], [-5.42, 7.3, 13.02], [-7.23, 6.26, 14.39], [-5.42, -1.04, 15.76], [-5.42, 7.3, 18.87], [-7.23, 6.26, 20.24], [-5.42, -1.04, 21.6], [-5.46, 7.26, 24.73], [-7.24, 6.26, 26.19], [-5.35, -1.03, 27.49], [-12.66, -5.22, 7.19], [-1.81, 9.39, 8.57], [-14.46, -4.18, 9.93], [-12.65, -5.22, 13.02], [0.0, 0.0, 14.39], [-14.46, -4.17, 15.76], [-12.65, -5.22, 18.87], [0.0, 0.0, 20.24], [-14.46, -4.17, 21.6], [-12.64, -5.22, 24.5], [-16.26, 3.12, 25.87], [-14.44, -4.19, 27.25], [-14.46, -2.09, 7.19], [-1.81, 3.13, 8.57], [-1.81, 5.21, 9.93], [-14.46, -2.09, 13.02], [-1.81, 3.13, 14.39], [-1.81, 5.22, 15.76], [-14.46, -2.09, 18.87], [-1.81, 3.13, 20.24], [-1.81, 5.22, 21.6], [-14.45, -2.12, 24.48], [-1.79, 3.11, 25.86], [-1.74, 5.19, 27.19], [-1.81, 7.3, 7.19], [-3.62, 6.26, 8.57], [-3.62, 8.34, 9.93], [-1.81, 7.3, 13.02], [-3.61, 6.26, 14.39], [-3.61, 8.35, 15.76], [-1.81, 7.3, 18.87], [-3.61, 6.26, 20.24], [-3.61, 8.35, 21.6], [-1.86, 7.29, 24.51], [-3.59, 6.25, 25.99], [-3.54, 8.35, 27.38], [-8.45, 2.81, 43.34], [-10.64, -3.2, 43.02], [-7.79, -2.94, 42.59], [-7.66, 4.77, 41.21], [-4.62, 4.88, 40.76], [-10.99, 4.99, 40.38], [-9.04, 3.31, 39.02], [-6.23, 3.59, 38.31], [-8.38, -2.47, 38.26], [-7.18, 4.4, 35.66], [-9.33, -1.64, 35.61], [-10.83, 4.88, 34.91], [-8.91, 3.22, 33.5], [-5.86, 3.31, 33.16], [-7.8, -2.92, 32.74], [-7.72, 4.83, 31.29], [-7.41, 1.96, 30.88], [-9.58, -4.05, 30.65], [-5.92, 5.94, 43.34], [-8.11, -0.07, 43.02], [-5.26, 0.19, 42.59], [-5.13, 7.9, 41.21], [-2.09, 8.01, 40.76], [-6.65, -1.27, 40.38], [-6.51, 6.44, 39.02], [-3.7, 6.72, 38.31], [-5.85, 0.66, 38.26], [-4.65, 7.53, 35.66], [-6.8, 1.49, 35.61], [-6.5, -1.38, 34.91], [-6.39, 6.35, 33.5], [-3.33, 6.44, 33.16], [-5.28, 0.21, 32.73], [-3.39, -1.43, 31.29], [-4.89, 5.1, 30.88], [-7.06, -0.92, 30.66], [-10.98, -0.33, 43.34], [-14.98, 3.06, 43.02], [-12.12, 3.32, 42.59], [-10.19, 1.64, 41.21], [-7.15, 1.74, 40.76], [-13.52, 1.86, 40.38], [-11.57, 0.18, 39.02], [-8.76, 0.46, 38.31], [-12.72, 3.79, 38.26], [-9.71, 1.27, 35.66], [-11.86, -4.78, 35.61], [-13.37, 1.75, 34.9], [-11.44, 0.09, 33.51], [-8.39, 0.18, 33.17], [-12.14, 3.34, 32.73], [-10.25, 1.7, 31.3], [-9.93, -1.16, 30.9], [-13.93, 2.22, 30.65], [-13.51, -3.46, 43.34], [-3.05, 6.19, 43.02], [-14.65, 0.19, 42.59], [-12.72, -1.49, 41.21], [-9.68, -1.39, 40.76], [-1.59, 4.99, 40.38], [-14.1, -2.95, 39.02], [-11.29, -2.67, 38.31], [-15.25, 0.66, 38.26], [-12.24, -1.86, 35.66], [-1.74, 7.75, 35.61], [-1.44, 4.88, 34.9], [-13.98, -3.04, 33.51], [-10.91, -2.95, 33.17], [-14.68, 0.22, 32.73], [-12.78, -1.43, 31.3], [-12.46, -4.29, 30.92], [-2.02, 5.35, 30.65], [-1.58, -0.33, 43.34], [-5.58, 3.06, 43.02], [-2.72, 3.32, 42.59], [-0.79, 1.64, 41.21], [-12.22, -4.52, 40.76], [-4.12, 1.86, 40.38], [-2.18, 0.18, 39.02], [-13.82, -5.81, 38.31], [-3.32, 3.79, 38.26], [-0.32, 1.27, 35.66], [-4.27, 4.62, 35.61], [-3.97, 1.75, 34.91], [-2.05, 0.09, 33.5], [-15.25, 3.31, 33.17], [-2.75, 3.34, 32.73], [-0.86, 1.7, 31.3], [-2.35, 8.23, 30.91], [-4.54, 2.21, 30.65]], "largest_force_eV_per_A": 0.04}, "run_times": ["structure search with the learned potential PET-MAD and D3 (246 atoms): 376 s on 16 vCPUs (AMD EPYC).", "r²SCAN+rVV10 potentials and edges of a bulk crystal in our DFT code (3 atoms): 4 s on 16 vCPUs (AMD EPYC).", "HSE06 band edges of a bulk crystal in our DFT code (3 atoms): 5 s on 16 vCPUs (AMD EPYC).", "r²SCAN+rVV10 relaxation of a slab in our DFT code, 3 runs (90 to 246 atoms): 63 to 1,012 s each on 16 vCPUs (AMD EPYC).", "r²SCAN+rVV10 single point of a slab in our DFT code (246 atoms): 318 s on 60 vCPUs (Intel Xeon).", "r²SCAN+rVV10 single point of a slab in our DFT code, 2 runs (90 to 156 atoms): 94 to 98 s each on 16 vCPUs (AMD EPYC, Intel Xeon)."]}